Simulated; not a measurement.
{"material": "I-42m Cu₂HgSiTe₄(001) on F-43m AlAs(100)", "family": "junctions of semiconductors and insulators", "design": {"substrate": "AlAs", "film": "Cu2HgSiTe4", "fit": 1}, "method": "One abrupt interface between two stoichiometric slabs in vacuum, at 0 K, with the film strained to the substrate. Indices are on the axes of each space group's standard setting. Each crystal was relaxed beforehand in r²SCAN+rVV10 in VASP. The learned potential PET-MAD ranked its faces and endings, and with D3 chose the arrangement, and but for magnetic metals and some other magnets set the film's thinning and inner displacements and each slab's far face, which DFT holds as they are. r²SCAN+rVV10 in our DFT code (PAW, 480 eV, dipole correction) relaxed up to 6 Å on each side of the interface, and the same atoms of each slab alone, for up to three pairs of endings. The values are those of the pair with the highest work of separation less the cost of its two cuts, which is the potential's less what the bare slabs gain in DFT. Band edges are those of the unstrained bulk crystals in HSE06, plus any spin–orbit shift from r²SCAN in VASP, lined up by the atoms' potentials in each slab's middle, and followed to the interface along any field there.", "check_against_measurements": {"summary": "The valence offsets were compared with published measurements on 103 pairs, whatever face was measured, and the conduction offsets on 40, many of them derived from measured gaps. They were 0.91 and 0.93 eV off (root mean square). Half of the valence offsets were within 0.38 eV, but 19 missed by over 1 eV, and the worst by 3.9 eV. Sorted afterwards, those with a face that is said to be made neutral by a partly filled plane, or with a warning of a field, did no better than predicting no change, and those with a gap of over 6 eV were about 1.2 eV off. The work and the dipole are unchecked. About a fifth of the library was added after this comparison: most of its magnets, ordered alloys and semimetals, every crystal of over 24 atoms, and those with Pr, Nd or a noble gas.", "properties": {"valence offset": {"bar": "missed, with a mean error in a change of 0.92 eV, against a bar of 0.35 and 1.76 for predicting no change", "least_change_taken_as_resolved": "0.95 eV"}, "conduction offset": {"bar": "missed, with a mean error in a change of 0.70 eV, against a bar of 0.35 and 1.42 for predicting no change", "least_change_taken_as_resolved": "0.95 eV"}}}, "warnings": ["Spin–orbit coupling may close or invert Cu₂HgSiTe₄'s gap, which these edges don't allow for, so they may be out by a few tenths of an eV.", "Nothing tests how far the two crystals would react in time, or whether this interface could be grown. Other faces, endings or oxygen contents can give very different values."], "caution": "Some of these results are doubtful; see the notes after them.", "substrate": {"formula": "AlAs", "space_group": "F-43m", "lattice_lengths_A": [5.667, 5.667, 5.667], "face": "(100)", "cells_in_the_ending": 2, "outer_planes_before_relaxing": "Al, As₂ at 1.4 Å, Al₂ at 2.8 Å", "on_the_relaxed_bare_face": "each element's outermost atom lies at a depth of 0.0 Å for As and 0.1 Å for Al", "hse06_gap_eV": 1.98, "r2scan_rvv10_gap_without_spin_orbit_coupling_eV": 1.76, "spin_orbit_coupling_included": true, "bare_ionisation_energy_eV": 5.73, "bare_electron_affinity_eV": 3.75}, "film": {"formula": "Cu2HgSiTe4", "space_group": "I-42m", "lattice_lengths_A": [6.121, 6.121, 11.793], "face": "(001)", "cells_in_the_ending": 1, "outer_planes_before_relaxing": "Cu, Te₂ at 1.4 Å, HgSi at 2.9 Å (the cut goes through a plane of Cu₂, and leaves it partly filled, with Cu)", "on_the_relaxed_bare_face": "each element's outermost atom lies at a depth of 0.0 Å for Cu, 0.0 Å for Te, 1.5 Å for Hg and 1.6 Å for Si", "note": "The lattice lengths are the unstrained crystal's, and the bare levels the strained film's.", "hse06_gap_eV": 0.69, "r2scan_rvv10_gap_without_spin_orbit_coupling_eV": 0.3, "spin_orbit_coupling_included": true, "bare_ionisation_energy_eV": 4.85, "bare_electron_affinity_eV": 4.16}, "fit": "4 cells of Cu₂HgSiTe₄(001) on 10 of AlAs(100), with [100] along [02-1], in 160.6 Å² and 268 atoms; the film is strained by +3.5% and +3.5% in the plane and −5.0% along its normal", "values": {"valence_offset_eV": 0.37, "conduction_offset_eV": -0.92, "work_of_separation_J_per_m2": 0.48, "shortest_distance_across_A": 2.38, "interface_dipole_eV": -0.51, "alignment": "straddling (type I), with the lower conduction edge in Cu₂HgSiTe₄ and the higher valence edge in Cu₂HgSiTe₄"}, "standard_errors": {}, "definitions": {"valence_offset_eV": "The film's valence edge less the substrate's.", "conduction_offset_eV": "The film's conduction edge less the substrate's.", "work_of_separation_J_per_m2": "The energy to part the interface into two relaxed slabs, with the film still strained.", "shortest_distance_across_A": "The shortest distance between an atom of the substrate and one of the film.", "interface_dipole_eV": "How far joining raises the film's levels against the substrate's, from where a common vacuum level puts them."}, "search": ["the learned potential PET-MAD, with D3's dispersion, relaxed 64 placings of 2 pairs of endings, and has a work of separation of 0.48 J/m² for this one", "AlAs(100) is made neutral by a partly filled outer plane, and ends, before relaxing and in 2 cells of its face, in Al, As₂ at 1.4 Å, Al₂ at 2.8 Å", "Cu₂HgSiTe₄ ends, before relaxing and in one cell of its face, in Cu, Te₂ at 1.4 Å, HgSi at 2.9 Å (the cut goes through a plane of Cu₂, and leaves it partly filled, with Cu)"], "other_endings": ["in the same DFT with AlAs ending in As, Al₂ at 1.4 Å, As₂ at 2.8 Å, which ranks 0.29 J/m² behind: valence offset +0.85 eV, conduction offset −0.44 eV, dipole −0.97 eV and work of separation 0.50 J/m², with a bare ionisation energy of 6.66 eV for AlAs and Cu–As nearest across (its joined cell's furthest atom, of As, moved 1.23 Å; less sure, for states deep in a bare slab's gap and a rearranged joined cell)"], "bonding": "shortest distance across 2.38 Å (Cu–As, the film's atom first); contacts within 1.17 times their covalent radii and 0.7 Å of both atoms' shortest: Cu–As 2.5 per nm² at 2.38–2.41 Å, Cu–Al 1.9 per nm² at 2.45–2.90 Å, Te–Al 1.9 per nm² at 2.70–2.80 Å", "structure": {"cell_A": [[-4.007, 12.022, 0.0], [-12.022, -4.007, 0.0], [0.0, 0.0, 53.76]], "symbols": "Al As As Al Al As As Al Al As As Al Al As As Al Al As As Al Al As As Al Al As As Al Al As As Al Al As As Al Al As As Al Al As As Al Al As As Al Al As As Al Al As As Al Al As As Al Al As As Al Al As As Al Al As As Al Al As As Al Al As As Al Al As As Al Al As As Al Al As As Al Al As As Al Al As As Al Al As As Al Al As As Al Al As As Al Al As As Al Al As As Al Al As As Al Al As As Al Al As As Al Al As As Al Al As As Al Cu Te Te Hg Si Te Te Cu Cu Te Te Hg Si Te Te Cu Cu Te Te Hg Si Te Te Cu Cu Te Te Hg Si Te Te Cu Cu Te Te Hg Si Te Te Cu Cu Te Te Hg Si Te Te Cu Cu Te Te Hg Si Te Te Cu Cu Te Te Hg Si Te Te Cu Cu Te Te Hg Si Te Te Cu Cu Te Te Hg Si Te Te Cu Cu Te Te Hg Si Te Te Cu Cu Te Te Hg Si Te Te Cu Cu Te Te Hg Si Te Te Cu Cu Te Te Hg Si Te Te Cu Cu Te Te Hg Si Te Te Cu Cu Te Te Hg Si Te Te Cu", "substrate_atoms": 140, "positions_from_the_learned_potential_A": [[-10.02, 6.01, 6.95], [-10.02, 3.73, 6.77], [-6.01, 4.29, 6.78], [-12.02, 4.01, 8.24], [-8.01, 4.0, 8.24], [-8.03, 6.01, 9.69], [-8.0, 2.0, 9.69], [-10.02, 6.01, 11.11], [-10.02, 2.0, 11.11], [-10.02, 4.01, 12.52], [-6.01, 4.01, 12.52], [-8.01, 0.0, 13.94], [-8.01, 4.01, 13.94], [-8.01, 6.01, 15.36], [-8.01, 2.0, 15.36], [-10.02, 6.01, 16.77], [-10.02, 2.0, 16.77], [-10.02, 4.01, 18.19], [-6.01, 4.01, 18.19], [-8.01, -0.0, 19.62], [-8.01, 4.0, 19.58], [-7.97, 5.99, 20.97], [-7.99, 2.03, 21.0], [-6.04, 2.14, 22.48], [-6.01, 5.98, 22.45], [-10.2, 4.02, 23.83], [-5.74, 4.08, 24.0], [-7.99, 4.02, 24.72], [-10.02, -2.0, 6.95], [-14.02, 7.74, 6.77], [-10.02, 8.3, 6.78], [-16.03, 8.01, 8.24], [-12.02, 8.01, 8.24], [-8.03, -2.01, 9.69], [-12.01, 6.01, 9.69], [-10.02, -2.0, 11.11], [-14.03, 6.01, 11.11], [-14.03, 8.01, 12.52], [-10.02, 8.01, 12.52], [-12.02, 4.01, 13.94], [-12.02, 8.01, 13.94], [-8.01, -2.0, 15.36], [-12.02, 6.01, 15.36], [-10.02, -2.0, 16.77], [-14.03, 6.01, 16.77], [-14.03, 8.01, 18.19], [-10.02, 8.01, 18.19], [-12.02, 3.99, 19.63], [-12.02, 7.99, 19.58], [-8.02, -2.07, 21.05], [-12.04, 6.05, 21.08], [-9.91, 6.03, 22.44], [-9.93, 9.98, 22.43], [-14.25, 8.0, 23.94], [-9.82, 7.99, 23.92], [-12.04, 7.97, 23.15], [-14.02, 2.01, 6.95], [-2.0, 3.73, 6.77], [-10.02, 0.29, 6.78], [-4.01, 4.01, 8.24], [-12.02, -0.0, 8.24], [-12.04, 2.0, 9.69], [-12.01, -2.01, 9.69], [-2.0, 6.01, 11.11], [-2.0, 2.0, 11.11], [-2.0, 4.01, 12.52], [-10.02, 0.0, 12.52], [-0.0, 0.0, 13.94], [-12.02, 0.0, 13.94], [-12.02, 2.0, 15.36], [-12.02, -2.0, 15.36], [-14.03, 2.0, 16.77], [-2.0, 2.0, 16.77], [-2.0, 4.01, 18.19], [-10.02, 0.0, 18.19], [-0.01, 0.01, 19.6], [-12.03, 0.02, 19.6], [-12.01, 1.99, 21.06], [-12.08, -1.98, 20.99], [-10.12, -2.08, 22.43], [-9.96, 2.02, 22.42], [-2.16, 3.95, 24.05], [-9.79, -0.02, 23.79], [-11.93, -0.25, 24.81], [-6.01, 10.02, 6.95], [-6.01, 7.74, 6.77], [-14.03, 4.29, 6.78], [-8.01, 8.01, 8.24], [-4.01, 8.01, 8.24], [-4.02, 10.02, 9.69], [-3.99, 6.01, 9.69], [-6.01, 10.02, 11.11], [-6.01, 6.01, 11.11], [-6.01, 8.01, 12.52], [-14.03, 4.01, 12.52], [-4.01, 4.01, 13.94], [-4.01, 8.01, 13.94], [-4.01, 10.02, 15.36], [-4.01, 6.01, 15.36], [-6.01, 10.02, 16.77], [-6.01, 6.01, 16.77], [-6.01, 8.01, 18.19], [-14.03, 4.01, 18.19], [-4.01, 4.01, 19.62], [-4.01, 7.98, 19.62], [-4.03, 10.01, 20.97], [-3.96, 5.99, 21.06], [-13.98, 1.95, 22.54], [-14.15, 5.98, 22.49], [-6.31, 8.05, 23.82], [-13.77, 4.01, 23.93], [-4.04, 7.8, 24.29], [-6.01, 2.01, 6.95], [-6.01, -0.28, 6.77], [-2.0, 0.29, 6.78], [-8.01, -0.0, 8.24], [-4.01, -0.0, 8.24], [-4.02, 2.0, 9.69], [-8.0, 10.01, 9.69], [-6.01, 2.0, 11.11], [-6.01, -2.0, 11.11], [-6.01, 0.0, 12.52], [-2.0, 0.0, 12.52], [-8.01, 8.01, 13.94], [-4.01, 0.0, 13.94], [-4.01, 2.0, 15.36], [-8.01, 10.02, 15.36], [-6.01, 2.0, 16.77], [-6.01, -2.0, 16.77], [-6.01, 0.0, 18.19], [-2.0, 0.0, 18.19], [-8.01, 8.02, 19.6], [-4.01, 0.05, 19.6], [-4.03, 2.03, 21.05], [-8.0, 10.05, 20.96], [-6.02, 10.02, 22.4], [-2.02, 2.06, 22.48], [-6.25, 0.01, 23.77], [-1.84, 0.0, 23.83], [-4.09, 0.23, 24.64], [-6.4, 2.56, 46.96], [-9.7, 6.52, 46.99], [-5.05, 4.58, 46.99], [-7.39, 5.51, 45.55], [-9.39, 1.52, 45.38], [-6.32, 7.69, 43.88], [-8.46, 3.37, 43.87], [-4.38, 6.53, 42.61], [-8.39, 8.54, 42.62], [-5.56, 4.62, 41.35], [-9.22, 6.45, 41.35], [-9.39, 1.52, 39.81], [-7.39, 5.53, 39.81], [-8.3, 3.7, 38.27], [-6.47, 7.36, 38.27], [-6.39, 2.53, 37.01], [-10.39, 4.53, 37.01], [-9.57, 6.62, 35.75], [-5.21, 4.44, 35.75], [-7.39, 5.53, 34.21], [-9.39, 1.52, 34.21], [-6.3, 7.71, 32.67], [-8.48, 3.35, 32.67], [-4.38, 6.53, 31.4], [-8.39, 8.54, 31.41], [-5.5, 4.59, 30.15], [-9.25, 6.47, 30.12], [-9.65, 1.15, 28.67], [-7.36, 5.55, 28.7], [-8.2, 3.51, 27.35], [-6.69, 7.27, 26.96], [-10.3, 4.39, 26.18], [-8.4, 8.57, 46.96], [-7.7, 0.51, 46.99], [-7.05, 10.59, 46.99], [-5.39, -0.5, 45.55], [-11.39, 7.53, 45.38], [-4.31, 1.68, 43.88], [-10.47, 9.38, 43.87], [-2.38, 0.52, 42.61], [-6.39, 2.53, 42.62], [-7.56, 10.63, 41.35], [-7.21, 0.44, 41.35], [-11.39, 7.53, 39.81], [-5.38, -0.48, 39.81], [-10.31, 9.71, 38.27], [-4.47, 1.35, 38.27], [-8.39, 8.54, 37.01], [-8.39, -1.48, 37.01], [-7.56, 0.61, 35.75], [-7.21, 10.45, 35.75], [-5.38, -0.48, 34.21], [-11.4, 7.53, 34.21], [-4.3, 1.7, 32.67], [-10.48, 9.36, 32.67], [-2.38, 0.52, 31.4], [-6.39, 2.53, 31.41], [-7.63, 10.64, 30.1], [-7.23, 0.46, 30.1], [-11.34, 7.72, 28.36], [-5.42, -0.45, 28.51], [-6.32, -2.1, 26.82], [-4.32, 1.43, 27.1], [-8.0, -0.68, 25.26], [-12.41, 0.56, 46.96], [-3.69, 8.52, 46.99], [-11.06, 2.58, 46.99], [-13.4, 3.51, 45.55], [-3.38, 3.52, 45.38], [-12.33, 5.69, 43.88], [-2.45, 5.37, 43.87], [-10.39, 4.53, 42.61], [-14.4, 6.53, 42.62], [-11.57, 2.61, 41.35], [-3.2, 8.45, 41.35], [-3.38, 3.53, 39.81], [-13.4, 3.53, 39.81], [-2.29, 5.71, 38.27], [-12.48, 5.35, 38.27], [-12.4, 0.52, 37.01], [-4.38, 6.53, 37.01], [-3.56, 8.62, 35.75], [-11.22, 2.44, 35.75], [-13.4, 3.53, 34.21], [-3.38, 3.53, 34.21], [-12.31, 5.71, 32.67], [-2.47, 5.35, 32.67], [-10.39, 4.53, 31.4], [-14.4, 6.53, 31.41], [-11.58, 2.63, 30.13], [-3.21, 8.46, 30.11], [-3.19, 3.89, 28.58], [-13.33, 3.7, 28.58], [-2.0, 5.85, 26.93], [-12.44, 5.48, 27.0], [-4.36, 6.54, 26.65], [-14.41, 6.57, 46.96], [-1.69, 2.51, 46.99], [-13.06, 8.59, 46.99], [-11.4, -2.5, 45.55], [-5.38, 9.53, 45.38], [-10.33, -0.32, 43.88], [-4.46, 11.38, 43.87], [-8.39, -1.48, 42.61], [-12.4, 0.52, 42.62], [-13.58, 8.62, 41.35], [-1.2, 2.44, 41.35], [-5.38, 9.54, 39.81], [-11.4, -2.48, 39.81], [-4.3, 11.72, 38.27], [-10.48, -0.66, 38.27], [-14.4, 6.53, 37.01], [-2.38, 0.52, 37.01], [-1.55, 2.61, 35.75], [-13.22, 8.45, 35.75], [-11.39, -2.48, 34.21], [-5.38, 9.54, 34.21], [-10.31, -0.3, 32.67], [-4.47, 11.37, 32.67], [-8.39, -1.48, 31.4], [-12.4, 0.52, 31.41], [-13.52, 8.62, 30.15], [-1.23, 2.44, 30.15], [-5.52, 9.44, 28.5], [-11.46, -2.66, 28.71], [-4.05, 11.49, 27.18], [-10.48, -1.02, 26.98], [-2.2, 0.29, 26.2]], "relaxed_positions_A": [[-10.02, 6.01, 6.95], [-10.02, 3.73, 6.77], [-6.01, 4.29, 6.78], [-12.02, 4.01, 8.24], [-8.01, 4.0, 8.24], [-8.03, 6.01, 9.69], [-8.0, 2.0, 9.69], [-10.02, 6.01, 11.11], [-10.02, 2.0, 11.11], [-10.02, 4.01, 12.52], [-6.01, 4.01, 12.52], [-8.01, 0.0, 13.94], [-8.01, 4.01, 13.94], [-8.01, 6.01, 15.36], [-8.01, 2.0, 15.36], [-10.02, 6.01, 16.77], [-10.02, 2.0, 16.77], [-10.02, 4.01, 18.19], [-6.01, 4.01, 18.19], [-8.01, 0.01, 19.62], [-8.01, 4.01, 19.58], [-7.97, 6.0, 20.97], [-7.99, 2.03, 21.01], [-6.01, 2.14, 22.47], [-6.0, 5.98, 22.45], [-10.16, 4.02, 23.84], [-5.7, 4.09, 24.0], [-7.95, 4.02, 24.7], [-10.02, -2.0, 6.95], [-14.02, 7.74, 6.77], [-10.02, 8.3, 6.78], [-16.03, 8.01, 8.24], [-12.02, 8.01, 8.24], [-8.03, -2.01, 9.69], [-12.01, 6.01, 9.69], [-10.02, -2.0, 11.11], [-14.03, 6.01, 11.11], [-14.03, 8.01, 12.52], [-10.02, 8.01, 12.52], [-12.02, 4.01, 13.94], [-12.02, 8.01, 13.94], [-8.01, -2.0, 15.36], [-12.02, 6.01, 15.36], [-10.02, -2.0, 16.77], [-14.03, 6.01, 16.77], [-14.03, 8.01, 18.19], [-10.02, 8.01, 18.19], [-12.02, 3.98, 19.63], [-12.02, 8.0, 19.59], [-8.02, -2.05, 21.06], [-12.03, 6.04, 21.08], [-9.91, 6.04, 22.44], [-9.91, 9.99, 22.44], [-14.21, 8.0, 23.97], [-9.8, 8.0, 23.94], [-12.01, 7.99, 23.2], [-14.02, 2.01, 6.95], [-2.0, 3.73, 6.77], [-10.02, 0.29, 6.78], [-4.01, 4.01, 8.24], [-12.02, -0.0, 8.24], [-12.04, 2.0, 9.69], [-12.01, -2.01, 9.69], [-2.0, 6.01, 11.11], [-2.0, 2.0, 11.11], [-2.0, 4.01, 12.52], [-10.02, 0.0, 12.52], [0.0, 0.0, 13.94], [-12.02, 0.0, 13.94], [-12.02, 2.0, 15.36], [-12.02, -2.0, 15.36], [-14.03, 2.0, 16.77], [-2.0, 2.0, 16.77], [-2.0, 4.01, 18.19], [-10.02, 0.0, 18.19], [-0.0, 0.01, 19.6], [-12.03, 0.02, 19.6], [-12.01, 1.99, 21.06], [-12.06, -1.99, 20.99], [-10.11, -2.07, 22.45], [-9.98, 2.0, 22.43], [-2.16, 3.94, 24.06], [-9.78, -0.02, 23.82], [-11.93, -0.24, 24.8], [-6.01, 10.02, 6.95], [-6.01, 7.74, 6.77], [-14.03, 4.29, 6.78], [-8.01, 8.01, 8.24], [-4.01, 8.01, 8.24], [-4.02, 10.02, 9.69], [-3.99, 6.01, 9.69], [-6.01, 10.02, 11.11], [-6.01, 6.01, 11.11], [-6.01, 8.01, 12.52], [-14.03, 4.01, 12.52], [-4.01, 4.01, 13.94], [-4.01, 8.01, 13.94], [-4.01, 10.02, 15.36], [-4.01, 6.01, 15.36], [-6.01, 10.02, 16.77], [-6.01, 6.01, 16.77], [-6.01, 8.01, 18.19], [-14.03, 4.01, 18.19], [-4.0, 4.02, 19.61], [-4.01, 7.98, 19.62], [-4.02, 10.02, 20.97], [-3.96, 5.99, 21.06], [-13.99, 1.95, 22.54], [-14.13, 6.01, 22.48], [-6.28, 8.05, 23.83], [-13.76, 4.02, 23.92], [-4.01, 7.81, 24.35], [-6.01, 2.01, 6.95], [-6.01, -0.28, 6.77], [-2.0, 0.29, 6.78], [-8.01, -0.0, 8.24], [-4.01, -0.0, 8.24], [-4.02, 2.0, 9.69], [-8.0, 10.01, 9.69], [-6.01, 2.0, 11.11], [-6.01, -2.0, 11.11], [-6.01, 0.0, 12.52], [-2.0, 0.0, 12.52], [-8.01, 8.01, 13.94], [-4.01, 0.0, 13.94], [-4.01, 2.0, 15.36], [-8.01, 10.02, 15.36], [-6.01, 2.0, 16.77], [-6.01, -2.0, 16.77], [-6.01, 0.0, 18.19], [-2.0, 0.0, 18.19], [-8.01, 8.02, 19.59], [-4.0, 0.04, 19.6], [-4.01, 2.04, 21.03], [-7.99, 10.04, 20.96], [-6.01, 10.02, 22.41], [-2.01, 2.06, 22.47], [-6.22, 0.03, 23.76], [-1.8, 0.01, 23.84], [-4.05, 0.25, 24.59], [-6.43, 2.54, 46.98], [-9.74, 6.5, 47.01], [-5.08, 4.56, 47.01], [-7.42, 5.49, 45.57], [-9.42, 1.5, 45.4], [-6.35, 7.67, 43.9], [-8.5, 3.35, 43.89], [-4.41, 6.51, 42.64], [-8.42, 8.52, 42.64], [-5.59, 4.6, 41.37], [-9.25, 6.43, 41.37], [-9.42, 1.5, 39.84], [-7.42, 5.51, 39.83], [-8.33, 3.68, 38.3], [-6.51, 7.34, 38.29], [-6.42, 2.51, 37.03], [-10.43, 4.51, 37.04], [-9.6, 6.6, 35.77], [-5.24, 4.42, 35.77], [-7.42, 5.51, 34.23], [-9.42, 1.5, 34.23], [-6.33, 7.69, 32.69], [-8.51, 3.33, 32.69], [-4.41, 6.51, 31.43], [-8.42, 8.52, 31.43], [-5.52, 4.57, 30.17], [-9.29, 6.44, 30.15], [-9.68, 1.11, 28.69], [-7.41, 5.51, 28.73], [-8.3, 3.53, 27.34], [-6.72, 7.25, 27.02], [-10.41, 4.38, 26.18], [-8.43, 8.55, 46.98], [-7.73, 0.49, 47.01], [-7.08, 10.57, 47.01], [-5.42, -0.52, 45.57], [-11.43, 7.51, 45.4], [-4.35, 1.66, 43.9], [-10.5, 9.36, 43.89], [-2.41, 0.5, 42.64], [-6.42, 2.51, 42.64], [-7.6, 10.61, 41.37], [-7.24, 0.42, 41.37], [-11.43, 7.51, 39.84], [-5.42, -0.5, 39.83], [-10.34, 9.69, 38.3], [-4.5, 1.33, 38.29], [-8.42, 8.52, 37.03], [-8.42, -1.5, 37.04], [-7.6, 0.59, 35.77], [-7.24, 10.44, 35.77], [-5.42, -0.5, 34.23], [-11.43, 7.51, 34.23], [-4.33, 1.68, 32.69], [-10.51, 9.34, 32.69], [-2.41, 0.5, 31.43], [-6.42, 2.51, 31.43], [-7.66, 10.62, 30.13], [-7.26, 0.44, 30.11], [-11.36, 7.73, 28.37], [-5.44, -0.47, 28.52], [-6.35, -2.11, 26.82], [-4.32, 1.42, 27.11], [-7.95, -0.64, 25.25], [-12.44, 0.54, 46.98], [-3.72, 8.5, 47.01], [-11.09, 2.56, 47.01], [-13.43, 3.49, 45.57], [-3.41, 3.5, 45.4], [-12.36, 5.67, 43.9], [-2.48, 5.35, 43.89], [-10.43, 4.51, 42.64], [-14.43, 6.51, 42.64], [-11.6, 2.59, 41.37], [-3.24, 8.43, 41.37], [-3.41, 3.51, 39.84], [-13.43, 3.51, 39.83], [-2.32, 5.69, 38.3], [-12.52, 5.33, 38.29], [-12.43, 0.5, 37.03], [-4.41, 6.51, 37.04], [-3.59, 8.6, 35.77], [-11.25, 2.42, 35.77], [-13.43, 3.51, 34.23], [-3.41, 3.51, 34.23], [-12.34, 5.69, 32.69], [-2.5, 5.33, 32.69], [-10.43, 4.51, 31.43], [-14.43, 6.51, 31.43], [-11.6, 2.6, 30.16], [-3.24, 8.44, 30.15], [-3.19, 3.87, 28.62], [-13.36, 3.69, 28.61], [-2.05, 5.85, 26.95], [-12.5, 5.48, 27.05], [-4.4, 6.49, 26.64], [-14.44, 6.55, 46.98], [-1.72, 2.49, 47.01], [-13.09, 8.57, 47.01], [-11.43, -2.52, 45.57], [-5.42, 9.52, 45.4], [-10.36, -0.34, 43.9], [-4.49, 11.36, 43.89], [-8.42, -1.5, 42.64], [-12.43, 0.5, 42.64], [-13.61, 8.6, 41.37], [-1.23, 2.42, 41.37], [-5.42, 9.52, 39.84], [-11.43, -2.5, 39.83], [-4.33, 11.7, 38.3], [-10.51, -0.68, 38.29], [-14.43, 6.51, 37.03], [-2.41, 0.5, 37.04], [-1.59, 2.59, 35.77], [-13.26, 8.43, 35.77], [-11.43, -2.5, 34.23], [-5.42, 9.52, 34.23], [-10.34, -0.32, 32.69], [-4.5, 11.35, 32.69], [-8.42, -1.5, 31.43], [-12.43, 0.5, 31.43], [-13.57, 8.6, 30.18], [-1.28, 2.42, 30.2], [-5.55, 9.44, 28.55], [-11.51, -2.66, 28.74], [-4.1, 11.47, 27.22], [-10.51, -1.06, 27.0], [-2.2, 0.31, 26.2]], "largest_force_eV_per_A": 0.057}, "notes_on_the_results": {"known_limit": "Our DFT code often warns that a k-mesh, which is shifted off Γ, lacks the crystal's symmetry. For 107 bulk crystals with that warning, the HSE06 gaps were within 0.1 eV of VASP's. Its effect on the slabs is untested. ", "warnings": ["AlAs's bare levels, and so the dipole, are those of its partly filled plane, and may be far from a real surface's. So may the line-up, where the crystals hardly bond.", "Cu₂HgSiTe₄'s bare levels, and so the dipole, are those of its partly filled plane, and may be far from a real surface's. So may the line-up, where the crystals hardly bond.", "The joined cell has rearranged, moving an atom of Al in AlAs by 2.1 Å, and another search could end elsewhere.", "Alone, the slab of AlAs has rearranged, moving an atom of Al by 1.4 Å. Its bare levels are that slab's, and the work is measured against it."]}, "run_times": ["structure search with the learned potential PET-MAD and D3 (268 atoms): 819 s on 16 vCPUs (AMD EPYC).", "r²SCAN+rVV10 potentials and edges of a bulk crystal in our DFT code, 2 runs (2 to 8 atoms): 4 to 10 s each on 16 vCPUs (AMD EPYC).", "HSE06 band edges of a bulk crystal in our DFT code, 2 runs (2 to 8 atoms): 6 to 24 s each on 16 vCPUs (AMD EPYC).", "r²SCAN+rVV10 relaxation of a slab in our DFT code, 4 runs (128 to 268 atoms): 148 to 1,217 s each on 16 vCPUs (AMD EPYC, Intel Xeon).", "r²SCAN+rVV10 single point of a slab in our DFT code, 5 runs (128 to 268 atoms): 67 to 1,015 s each on 16 vCPUs (AMD EPYC, Intel Xeon).", "r²SCAN+rVV10 relaxation of a slab in our DFT code (268 atoms): 2,526 s on 60 vCPUs (Intel Xeon).", "r²SCAN+rVV10 relaxation of a slab in our DFT code, with no result as it stopped with an error, 2 runs: 509 to 667 s each on 16 vCPUs (Intel Xeon)."]}